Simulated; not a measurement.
{"formula": "AsTe", "space_group": "P-3m1", "property": "lattice thermal conductivity", "of": {"temperature_K": 300}, "method": {"name": "harmonic phonons by finite displacements in r²SCAN+rVV10", "program": "Our DFT code for the forces and phonopy 4.13 for the interpolation, with our own scripts for the force constants and sums", "known_error": "In our tests of r²SCAN, 11 of 136 crystals with a measured structure had an imaginary mode, and in 7 crystals whose lowest mode was at 20i to 73i cm⁻¹, VASP's lay within 9 cm⁻¹ of it."}, "notes": ["The electrons are smeared by 0.15 eV, which weakens any anomaly that comes from the Fermi surface.", "In a metal an imaginary mode can depend on the functional: in our test on a compound without moments, one of about 70i cm⁻¹ in r²SCAN was a real 75 in PBEsol.", "The k-points can move a metal's low modes far: in our tests a denser mesh raised one by half in one metal, and made a large imaginary one real in another.", "The values leave out spin–orbit coupling."], "values": {"conductivity_W_per_m_K": null}, "structure": {"cell": {"a": 4.015, "c": 22.981}, "sites": [["As", "2c", 0, 0, 0.1373], ["As", "2d", "1/3", "2/3", 0.2993], ["As", "2d", "1/3", "2/3", 0.5265], ["Te", "2c", 0, 0, 0.369], ["Te", "2d", "1/3", "2/3", 0.0676], ["Te", "2d", "1/3", "2/3", 0.7819]], "relaxed_in": "r²SCAN+rVV10", "starting_structure": "a guess, made by putting other elements into another crystal's structure, and relaxing or resizing it with learned potentials"}, "ground_state": {"method": "r²SCAN+rVV10", "program": "our DFT code", "energy_above_hull_meV_per_atom": 37, "magnetic_order": "none"}, "notes_on_the_results": {"notes": ["No conductivity was calculated, since the Boltzmann equation needs every phonon to be real.", "There are imaginary modes at 2 of the 4 wavevectors that were calculated. The lowest calculated mode is 23i cm⁻¹ at M. It has 89% of its kinetic energy on As and 11% on Te, and moves the atoms mostly along c. As moves furthest. So the crystal, as calculated, would probably distort at 0 K, unless zero-point motion prevents it. Heat can make such a structure stable, which harmonic phonons can't show."]}, "run_times": {"this_property": ["Our DFT code, r²SCAN+rVV10 single point, 68 runs: from 13 s (12 atoms, 288 k-points) to 4.6 min (24 atoms, 324 k-points) on 16 vCPUs (AMD EPYC), summing to 2.3 h.", "phonopy, phonon spectrum and thermal properties from given force constants (12 atoms): 2 s on 4 vCPUs (AMD EPYC).", "phonopy, phonon density of states from given force constants (12 atoms): 1 s on 4 vCPUs (AMD EPYC).", "Together these used 36 vCPU-hours."]}}